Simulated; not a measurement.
{"material": "Imm2 Cu₂SnTe₃(010) on Pnma YAlO₃(001)", "family": "metals on semiconductors and insulators", "design": {"substrate": "YAlO3", "film": "Cu2SnTe3", "fit": 1}, "method": "One abrupt interface between two stoichiometric slabs in vacuum, at 0 K, with the film strained to the substrate. Indices are on the axes of each space group's standard setting. Each crystal was relaxed beforehand in r²SCAN+rVV10 in VASP. The learned potential PET-MAD ranked its faces and endings, and with D3 chose the arrangement, and but for magnetic metals and some other magnets set the film's thinning and inner displacements and each slab's far face, which DFT holds as they are. r²SCAN+rVV10 in our DFT code (PAW, 480 eV, dipole correction) relaxed up to 6 Å on each side of the interface, and the same atoms of each slab alone, for up to three pairs of endings. The values are those of the pair with the highest work of separation less the cost of its two cuts, which is the potential's less what the bare slabs gain in DFT. Band edges are those of the unstrained bulk crystals in HSE06, plus any spin–orbit shift from r²SCAN in VASP, lined up by the atoms' potentials in each slab's middle, and followed to the interface along any field there.", "check_against_measurements": {"summary": "The barriers were compared with published measurements on 249 pairs, whatever face was measured and with a pair's two barriers related by its measured gap, and were 0.45 eV off for electrons and 0.53 for holes (root mean square), with the largest misses on wide gaps. Their differences between two substrates under one metal beat predicting none, though for electrons only narrowly without the gaps of over 5 eV, but those between two metals on one substrate didn't: they were 0.44 eV off against 0.38, though 70% of those measured at 0.2 eV or more had the right sign. The works were compared with those of 62 pairs, mostly from liquid drops on ceramics or glass and then raised by 28% (the median by which the solid metals' calculated surface energies exceed their liquids' measured surface tensions), and were 0.76 J/m² too high on average, most of all on nitrides, SiC and diamond, and their differences were worse than predicting none (1.04 against 0.54 J/m²). The dipole is unchecked. Where two metals' barriers were calculated to differ by 0.65 eV or more, the measured difference was typically a third of that, so a ranking of metals is the calculation's, and may not hold in real contacts. The 25 electron barriers that were calculated at 0.6 eV or less, with 1.5 eV or more for holes, were 0.5 eV too low on average. About a fifth of the library was added after this comparison: most of its magnets, ordered alloys and semimetals, every crystal of over 24 atoms, and those with Pr, Nd or a noble gas. Eleven electron barriers with those metals, seven of them Cr's, were then 0.77 eV off, or 0.43 without Cr on BN, which was 2.2 eV too low. Three more were stopped unfinished.", "properties": {"electron barrier": {"bar": "missed, with an error in a change of substrate of 0.63 eV, against a bar of 0.40 and 1.31 for predicting no change", "least_change_taken_as_resolved": "0.65 eV"}, "hole barrier": {"bar": "missed, with an error in a change of substrate of 0.80 eV, against a bar of 0.40 and 1.71 for predicting no change", "least_change_taken_as_resolved": "0.8 eV"}}, "failed": {"a barrier's change between two metals on one substrate": "an error of 0.44 eV, against a bar of 0.40 and 0.38 for predicting no change", "work of separation": "an error in a change of 1.04 J/m², against a bar of 0.45 and 0.54 for predicting no change"}}, "known_limit": "Against measurements of liquid metals on crystals with a gap, this method's works of separation did worse than predicting no change. They are those of ideal, clean faces, and can be many times the measured ones, above all on diamond, SiC and nitrides.", "warnings": ["Nothing tests how far the two crystals would react in time, or whether this interface could be grown. Other faces, endings or oxygen contents can give very different values."], "caution": "Some of these results are doubtful; see the notes after them.", "substrate": {"formula": "YAlO3", "space_group": "Pnma", "lattice_lengths_A": [5.308, 7.359, 5.168], "face": "(001)", "cells_in_the_ending": 1, "outer_planes_before_relaxing": "O₂, O at 0.6 Å, Y₂Al₂ at 1.1 Å, O at 1.5 Å", "on_the_relaxed_bare_face": "each element's outermost atom lies at a depth of 0.0 Å for O, 0.8 Å for Y and 1.0 Å for Al", "hse06_gap_eV": 7.36, "r2scan_rvv10_gap_without_spin_orbit_coupling_eV": 6.24, "spin_orbit_coupling_included": true, "bare_ionisation_energy_eV": 7.68, "bare_electron_affinity_eV": 0.32}, "film": {"formula": "Cu2SnTe3", "space_group": "Imm2", "lattice_lengths_A": [4.349, 12.919, 6.039], "face": "(010)", "cells_in_the_ending": 1, "outer_planes_before_relaxing": "CuTe, SnTe at 2.3 Å", "on_the_relaxed_bare_face": "each element's outermost atom lies at a depth of 0.0 Å for Te, 0.7 Å for Cu and 2.4 Å for Sn", "note": "The lattice lengths are the unstrained crystal's, and the bare levels the strained film's.", "bare_work_function_eV": 4.5}, "fit": "3 cells of Cu₂SnTe₃(010) on 2 of YAlO₃(001), with [10-1] along [010], in 78.1 Å² and 176 atoms; the film is strained by +0.7% and −1.5% in the plane and +0.4% along its normal", "values": {"electron_barrier_eV": 3.93, "hole_barrier_eV": 3.43, "work_of_separation_J_per_m2": 0.43, "shortest_distance_across_A": 2.0, "interface_dipole_eV": 0.24}, "standard_errors": {}, "definitions": {"electron_barrier_eV": "The substrate's conduction edge less the Fermi level.", "hole_barrier_eV": "The Fermi level less the substrate's valence edge.", "work_of_separation_J_per_m2": "The energy to part the interface into two relaxed slabs, with the film still strained.", "shortest_distance_across_A": "The shortest distance between an atom of the substrate and one of the film.", "interface_dipole_eV": "How far joining raises the film's levels against the substrate's, from where a common vacuum level puts them."}, "search": ["the learned potential PET-MAD, with D3's dispersion, relaxed 48 placings of 2 pairs of endings, and has a work of separation of 0.47 J/m² for this one", "YAlO₃ ends, before relaxing and in one cell of its face, in O₂, O at 0.6 Å, Y₂Al₂ at 1.1 Å, O at 1.5 Å", "Cu₂SnTe₃ ends, before relaxing and in one cell of its face, in CuTe, SnTe at 2.3 Å"], "other_endings": ["in the same DFT with YAlO₃ ending in O, O at 0.5 Å, O at 1.1 Å, Y₂Al₂ at 1.5 Å (the cut goes through a plane of O₂, and leaves it partly filled, with O), which ranks 0.02 J/m² behind: electron barrier 3.52 eV, hole barrier 3.83 eV, dipole +0.13 eV and work of separation 0.55 J/m², with a bare ionisation energy of 8.20 eV for YAlO₃ and Cu–O nearest across (its joined cell's furthest atom, of Cu, moved 1.12 Å)"], "bonding": "shortest distance across 2.00 Å (Cu–O, the film's atom first); contacts within 1.17 times their covalent radii and 0.7 Å of both atoms' shortest: Cu–O 2.6 per nm² at 2.00–2.02 Å, Te–Y 3.8 per nm² at 3.20–3.56 Å", "structure": {"cell_A": [[0.0, 7.359, 0.0], [-10.616, 0.0, 0.0], [0.0, 0.0, 44.8]], "symbols": "O O O Y Al Al Y O O O O O O Y Al Al Y O O O O O O Y Al Al Y O O O O O O Y Al Al Y O O O O O O Y Al Al Y O O O O O O Y Al Al Y O O O O O O Y Al Al Y O O O O O O Y Al Al Y O O O O O O Y Al Al Y O O O O O O Y Al Al Y O O O O O O Y Al Al Y O O O O O O Y Al Al Y O O O O O O Y Al Al Y O O O O O O Y Al Al Y O O O Te Cu Sn Te Cu Te Te Cu Sn Te Cu Te Te Cu Sn Te Cu Te Te Cu Sn Te Cu Te Te Cu Sn Te Cu Te Te Cu Sn Te Cu Te", "substrate_atoms": 140, "positions_from_the_learned_potential_A": [[-3.59, 3.55, 7.12], [-3.59, 0.13, 7.13], [-5.29, 5.52, 7.67], [-2.54, 1.84, 7.96], [-5.15, 7.31, 8.09], [-5.15, 3.72, 8.09], [-2.88, 5.52, 7.93], [-0.21, 1.84, 8.16], [-1.52, 3.95, 9.05], [-1.52, 7.08, 9.05], [-4.23, 3.96, 9.64], [-4.23, 7.08, 9.64], [-2.8, 1.84, 10.17], [-0.29, 5.52, 10.52], [-2.64, 0.0, 10.61], [-2.64, 3.68, 10.61], [-5.05, 1.84, 10.66], [-2.52, 5.52, 11.03], [-1.1, 3.34, 11.68], [-1.1, 0.34, 11.68], [-3.74, 3.35, 12.15], [-3.74, 0.33, 12.15], [-5.2, 5.52, 12.76], [-2.38, 1.84, 13.13], [-5.31, 0.0, 13.19], [-5.31, 3.68, 13.19], [-2.93, 5.52, 13.25], [-0.11, 1.84, 13.62], [-1.56, 4.0, 14.26], [-1.56, 7.04, 14.26], [-4.21, 4.0, 14.71], [-4.21, 7.04, 14.71], [-2.77, 1.84, 15.35], [-0.28, 5.52, 15.72], [-2.65, 0.0, 15.78], [-2.65, 3.68, 15.78], [-5.03, 1.84, 15.84], [-2.54, 5.52, 16.21], [-1.1, 3.36, 16.84], [-1.1, 0.32, 16.84], [-3.75, 3.36, 17.29], [-3.75, 0.32, 17.29], [-5.2, 5.52, 17.93], [-2.38, 1.84, 18.3], [-5.31, 0.0, 18.36], [-5.31, 3.68, 18.36], [-2.93, 5.52, 18.42], [-0.11, 1.84, 18.79], [-1.57, 4.0, 19.4], [-1.58, 7.03, 19.38], [-4.21, 4.0, 19.89], [-4.21, 7.04, 19.89], [-2.78, 1.84, 20.52], [-0.27, 5.52, 20.87], [-2.64, 0.01, 20.94], [-2.65, 3.68, 20.96], [-5.0, 1.86, 21.02], [-2.54, 5.53, 21.35], [-1.07, 3.45, 21.9], [-1.02, 0.23, 21.84], [-3.73, 3.4, 22.56], [-3.73, 0.3, 22.53], [-5.14, 5.53, 23.21], [-2.49, 1.82, 23.84], [-5.39, 0.06, 23.39], [-5.44, 3.65, 23.49], [-2.82, 5.52, 23.55], [-0.13, 1.85, 23.82], [-1.61, 3.93, 24.49], [-1.68, 7.15, 24.35], [-8.9, 3.55, 7.12], [-8.9, 0.13, 7.13], [-10.6, 5.52, 7.67], [-7.85, 1.84, 7.96], [-10.46, 7.31, 8.09], [-10.46, 3.72, 8.09], [-8.19, 5.52, 7.93], [-5.52, 1.84, 8.16], [-6.83, 3.95, 9.05], [-6.83, 7.08, 9.05], [-9.53, 3.96, 9.64], [-9.53, 7.08, 9.64], [-8.1, 1.84, 10.17], [-5.6, 5.52, 10.52], [-7.95, 0.0, 10.61], [-7.95, 3.68, 10.61], [-10.36, 1.84, 10.66], [-7.83, 5.52, 11.03], [-6.41, 3.34, 11.68], [-6.41, 0.34, 11.68], [-9.05, 3.35, 12.15], [-9.05, 0.33, 12.15], [-10.51, 5.52, 12.76], [-7.69, 1.84, 13.13], [0.0, 0.0, 13.19], [0.0, 3.68, 13.19], [-8.24, 5.52, 13.25], [-5.42, 1.84, 13.62], [-6.86, 4.0, 14.26], [-6.86, 7.04, 14.26], [-9.52, 4.0, 14.71], [-9.52, 7.04, 14.71], [-8.07, 1.84, 15.35], [-5.58, 5.52, 15.72], [-7.96, 0.0, 15.78], [-7.96, 3.68, 15.78], [-10.34, 1.84, 15.84], [-7.85, 5.52, 16.21], [-6.41, 3.36, 16.84], [-6.41, 0.32, 16.84], [-9.06, 3.36, 17.29], [-9.06, 0.32, 17.29], [-10.51, 5.52, 17.93], [-7.69, 1.84, 18.3], [0.0, 0.0, 18.36], [0.0, 3.68, 18.36], [-8.24, 5.52, 18.42], [-5.42, 1.84, 18.79], [-6.87, 4.01, 19.41], [-6.87, 7.03, 19.41], [-9.51, 4.01, 19.88], [-9.51, 7.03, 19.88], [-8.11, 1.84, 20.52], [-5.58, 5.51, 20.87], [-7.97, 0.0, 20.95], [-7.96, 3.67, 20.95], [-10.34, 1.85, 21.03], [-7.83, 5.52, 21.39], [-6.37, 3.39, 21.91], [-6.4, 0.31, 21.91], [-9.08, 3.36, 22.52], [-9.05, 0.29, 22.57], [-10.39, 5.51, 23.26], [-7.69, 1.84, 23.64], [-0.15, 0.02, 23.42], [-0.13, 3.65, 23.42], [-8.11, 5.52, 23.6], [-5.33, 1.84, 23.86], [-7.07, 3.81, 24.38], [-6.82, 7.19, 24.49], [-8.64, 2.99, 37.68], [-9.8, 5.11, 36.95], [-9.43, 1.97, 35.26], [-1.65, 1.67, 35.2], [-2.47, 0.59, 33.02], [-8.55, 3.15, 32.9], [-1.44, 1.94, 31.15], [-9.5, 1.83, 30.93], [-9.6, 5.58, 28.93], [-8.61, 2.95, 28.77], [-9.73, 1.49, 27.09], [-8.73, 6.66, 26.58], [-1.56, 5.45, 37.68], [-2.72, 0.2, 36.95], [-2.36, 4.42, 35.26], [-5.19, 4.12, 35.2], [-6.01, 3.04, 33.02], [-1.47, 5.61, 32.9], [-5.03, 4.41, 31.05], [-2.48, 4.25, 30.96], [-2.53, 0.57, 29.01], [-1.76, 5.23, 28.67], [-2.24, 4.24, 26.4], [-1.54, 1.85, 26.84], [-5.1, 0.54, 37.68], [-6.26, 2.65, 36.95], [-5.89, 6.87, 35.26], [-8.73, 6.58, 35.2], [-9.54, 5.49, 33.02], [-5.01, 0.7, 32.9], [-8.53, 6.85, 31.11], [-5.97, 6.79, 30.85], [-5.76, 3.24, 28.64], [-5.33, 0.44, 28.54], [-6.16, 6.66, 26.35], [-4.75, 4.55, 26.34]], "relaxed_positions_A": [[-3.59, 3.55, 7.12], [-3.59, 0.13, 7.13], [-5.29, 5.52, 7.67], [-2.54, 1.84, 7.96], [-5.15, 7.31, 8.09], [-5.15, 3.72, 8.09], [-2.88, 5.52, 7.93], [-0.21, 1.84, 8.16], [-1.52, 3.95, 9.05], [-1.52, 7.08, 9.05], [-4.23, 3.96, 9.64], [-4.23, 7.08, 9.64], [-2.8, 1.84, 10.17], [-0.29, 5.52, 10.52], [-2.64, 0.0, 10.61], [-2.64, 3.68, 10.61], [-5.05, 1.84, 10.66], [-2.52, 5.52, 11.03], [-1.1, 3.34, 11.68], [-1.1, 0.34, 11.68], [-3.74, 3.35, 12.15], [-3.74, 0.33, 12.15], [-5.2, 5.52, 12.76], [-2.38, 1.84, 13.13], [-5.31, 0.0, 13.19], [-5.31, 3.68, 13.19], [-2.93, 5.52, 13.25], [-0.11, 1.84, 13.62], [-1.56, 4.0, 14.26], [-1.56, 7.04, 14.26], [-4.21, 4.0, 14.71], [-4.21, 7.04, 14.71], [-2.77, 1.84, 15.35], [-0.28, 5.52, 15.72], [-2.65, 0.0, 15.78], [-2.65, 3.68, 15.78], [-5.03, 1.84, 15.84], [-2.54, 5.52, 16.21], [-1.1, 3.36, 16.84], [-1.1, 0.32, 16.84], [-3.75, 3.36, 17.29], [-3.75, 0.32, 17.29], [-5.2, 5.52, 17.93], [-2.38, 1.84, 18.3], [-5.31, 0.0, 18.36], [-5.31, 3.68, 18.36], [-2.93, 5.52, 18.42], [-0.11, 1.84, 18.79], [-1.56, 4.0, 19.41], [-1.57, 7.04, 19.39], [-4.21, 3.99, 19.89], [-4.21, 7.05, 19.89], [-2.77, 1.84, 20.53], [-0.27, 5.52, 20.88], [-2.64, 0.01, 20.94], [-2.65, 3.68, 20.96], [-5.0, 1.86, 21.01], [-2.54, 5.53, 21.35], [-1.08, 3.45, 21.92], [-1.03, 0.24, 21.86], [-3.73, 3.4, 22.55], [-3.74, 0.29, 22.52], [-5.14, 5.54, 23.22], [-2.48, 1.82, 23.8], [-5.39, 0.05, 23.4], [-5.43, 3.65, 23.5], [-2.81, 5.52, 23.54], [-0.11, 1.85, 23.85], [-1.62, 3.92, 24.5], [-1.7, 7.15, 24.35], [-8.9, 3.55, 7.12], [-8.9, 0.13, 7.13], [-10.6, 5.52, 7.67], [-7.85, 1.84, 7.96], [-10.46, 7.31, 8.09], [-10.46, 3.72, 8.09], [-8.19, 5.52, 7.93], [-5.52, 1.84, 8.16], [-6.83, 3.95, 9.05], [-6.83, 7.08, 9.05], [-9.53, 3.96, 9.64], [-9.53, 7.08, 9.64], [-8.1, 1.84, 10.17], [-5.6, 5.52, 10.52], [-7.95, 0.0, 10.61], [-7.95, 3.68, 10.61], [-10.36, 1.84, 10.66], [-7.83, 5.52, 11.03], [-6.41, 3.34, 11.68], [-6.41, 0.34, 11.68], [-9.05, 3.35, 12.15], [-9.05, 0.33, 12.15], [-10.51, 5.52, 12.76], [-7.69, 1.84, 13.13], [0.0, 0.0, 13.19], [0.0, 3.68, 13.19], [-8.24, 5.52, 13.25], [-5.42, 1.84, 13.62], [-6.86, 4.0, 14.26], [-6.86, 7.04, 14.26], [-9.52, 4.0, 14.71], [-9.52, 7.04, 14.71], [-8.07, 1.84, 15.35], [-5.58, 5.52, 15.72], [-7.96, 0.0, 15.78], [-7.96, 3.68, 15.78], [-10.34, 1.84, 15.84], [-7.85, 5.52, 16.21], [-6.41, 3.36, 16.84], [-6.41, 0.32, 16.84], [-9.06, 3.36, 17.29], [-9.06, 0.32, 17.29], [-10.51, 5.52, 17.93], [-7.69, 1.84, 18.3], [0.0, 0.0, 18.36], [0.0, 3.68, 18.36], [-8.24, 5.52, 18.42], [-5.42, 1.84, 18.79], [-6.87, 4.0, 19.41], [-6.87, 7.03, 19.42], [-9.51, 4.01, 19.89], [-9.51, 7.03, 19.89], [-8.1, 1.84, 20.53], [-5.58, 5.51, 20.87], [-7.97, 0.0, 20.95], [-7.96, 3.67, 20.95], [-10.33, 1.85, 21.03], [-7.83, 5.52, 21.38], [-6.37, 3.38, 21.92], [-6.4, 0.32, 21.93], [-9.07, 3.37, 22.52], [-9.05, 0.29, 22.57], [-10.39, 5.5, 23.28], [-7.67, 1.85, 23.61], [-0.15, 0.02, 23.44], [-0.13, 3.65, 23.43], [-8.09, 5.51, 23.59], [-5.29, 1.84, 23.88], [-7.05, 3.8, 24.39], [-6.83, 7.2, 24.49], [-8.68, 3.0, 37.69], [-9.84, 5.11, 36.96], [-9.48, 1.97, 35.27], [-1.7, 1.68, 35.21], [-2.51, 0.59, 33.03], [-8.6, 3.16, 32.91], [-1.5, 1.94, 31.17], [-9.56, 1.82, 30.95], [-9.63, 5.56, 29.0], [-8.63, 2.93, 28.8], [-9.8, 1.44, 27.2], [-8.79, 6.62, 26.61], [-1.61, 5.45, 37.69], [-2.76, 0.21, 36.96], [-2.4, 4.42, 35.27], [-5.24, 4.13, 35.21], [-6.05, 3.05, 33.03], [-1.52, 5.61, 32.91], [-5.07, 4.41, 31.09], [-2.53, 4.26, 30.98], [-2.57, 0.55, 29.05], [-1.78, 5.19, 28.7], [-2.22, 4.21, 26.39], [-1.6, 1.82, 26.87], [-5.15, 0.55, 37.69], [-6.3, 2.66, 36.96], [-5.94, 6.88, 35.27], [-8.78, 6.58, 35.21], [-9.59, 5.5, 33.03], [-5.06, 0.71, 32.91], [-8.56, 6.86, 31.16], [-6.01, 6.78, 30.88], [-5.76, 3.26, 28.65], [-5.38, 0.43, 28.58], [-6.23, 6.71, 26.36], [-4.74, 4.62, 26.39]], "largest_force_eV_per_A": 0.015}, "notes_on_the_results": {"warnings": ["Cu₂SnTe₃ has few states at its Fermi level, which its faces, strain or doping can therefore move, and it's calculated without spin–orbit coupling."]}, "run_times": ["structure search with the learned potential PET-MAD and D3 (176 atoms): 810 s on 16 vCPUs (AMD EPYC).", "r²SCAN+rVV10 potentials and edges of a bulk crystal in our DFT code (20 atoms): 11 s on 16 vCPUs (AMD EPYC).", "HSE06 band edges of a bulk crystal in our DFT code (20 atoms): 8 s on 16 vCPUs (AMD EPYC).", "r²SCAN+rVV10 relaxation of a slab in our DFT code, 5 runs (36 to 176 atoms): 35 to 499 s each on 16 vCPUs (AMD EPYC, Intel Xeon).", "r²SCAN+rVV10 single point of a slab in our DFT code, 4 runs (140 to 176 atoms): 145 to 962 s each on 60 vCPUs (AMD EPYC, Intel Xeon).", "r²SCAN+rVV10 single point of a slab in our DFT code (36 atoms): 95 s on 16 vCPUs (AMD EPYC)."]}